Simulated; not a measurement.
{"material": "R-3m LiRhO₂(0001) on Fd-3m C(111)", "family": "junctions of semiconductors and insulators", "design": {"substrate": "C", "film": "LiRhO2", "fit": 1}, "method": "One abrupt interface between two stoichiometric slabs in vacuum, at 0 K, with the film strained to the substrate. Indices are on the axes of each space group's standard setting. Each crystal was relaxed beforehand in r²SCAN+rVV10 in VASP. The learned potential PET-MAD ranked its faces and endings, and with D3 chose the arrangement, and but for magnetic metals and some other magnets set the film's thinning and inner displacements and each slab's far face, which DFT holds as they are. r²SCAN+rVV10 in our DFT code (PAW, 480 eV, dipole correction) relaxed up to 6 Å on each side of the interface, and the same atoms of each slab alone, for up to three pairs of endings. The values are those of the pair with the highest work of separation less the cost of its two cuts, which is the potential's less what the bare slabs gain in DFT. That pair's bare substrate is then looked up in a table, made once beforehand, of the slabs that this library's calculations relaxed for the same cut of that face. The lowest in the same cell and on the same k-mesh is taken, unless one on another mesh, or in a smaller cell that tiles this one, is clearly lower. Any with more paired anions is passed over. Here that gives none that is over 0.05 J/m² lower than the search's own. The bare film is the search's own, and may not be its lowest. The film is then joined to the relaxed bare substrate again, as it is wherever under 0.5 J/m² of work is left, or under 1.1 where only the bare slab has rebuilt diamond's (111) face. On that build the new cell ends 1.75 J/m² below the first, so it's reported, and its positions from the learned potential are that placing's. The single points of both bare slabs are then that build's too, as are the bulk runs that line the slabs up. HSE06's edges are from an earlier build, and keep the places that they have there against the middle of r²SCAN+rVV10's gap. Band edges are those of the unstrained bulk crystals in HSE06, plus any spin–orbit shift, lined up by the atoms' potentials in each slab's middle, and followed to the interface along any field there. The spin–orbit shifts of LiRhO₂ are from r²SCAN in VASP.", "check_against_measurements": {"summary": "The valence offsets were compared with published measurements on 103 pairs, whatever face was measured, and the conduction offsets on 40, many of them derived from measured gaps. They were 0.91 and 0.93 eV off (root mean square). Half of the valence offsets were within 0.38 eV, but 19 missed by over 1 eV, and the worst by 3.9 eV. Sorted afterwards, those with a face that is said to be made neutral by a partly filled plane, or with a warning of a field, did no better than predicting no change, and those with a gap of over 6 eV were about 1.2 eV off. The work and the dipole are unchecked. About a fifth of the library was added after this comparison: most of its magnets, ordered alloys and semimetals, every crystal of over 24 atoms, and those with Pr, Nd or a noble gas.", "properties": {"valence offset": {"bar": "missed, with a mean error in a change of 0.92 eV, against a bar of 0.35 and 1.76 for predicting no change", "least_change_taken_as_resolved": "0.95 eV"}, "conduction offset": {"bar": "missed, with a mean error in a change of 0.70 eV, against a bar of 0.35 and 1.42 for predicting no change", "least_change_taken_as_resolved": "0.95 eV"}}}, "known_limit": "Our DFT code often warns that a k-mesh, which is shifted off Γ, lacks the crystal's symmetry. For 107 bulk crystals with that warning, the HSE06 gaps were within 0.1 eV of VASP's. Its effect on the slabs is untested.", "warnings": ["Nothing tests how far the two crystals would react in time, or whether this interface could be grown. Other faces, endings or oxygen contents can give very different values."], "caution": "Some of these results are doubtful; see the notes after them.", "substrate": {"formula": "C", "space_group": "Fd-3m", "lattice_lengths_A": [3.559, 3.559, 3.559], "face": "(111)", "cells_in_the_ending": 1, "outer_planes_before_relaxing": "C, C at 0.5 Å, C at 2.1 Å, C at 2.6 Å", "hse06_gap_eV": 5.3, "r2scan_rvv10_gap_without_spin_orbit_coupling_eV": 4.33, "spin_orbit_coupling_included": false, "bare_ionisation_energy_eV": 6.29, "bare_electron_affinity_eV": 0.98}, "film": {"formula": "LiRhO2", "space_group": "R-3m", "lattice_lengths_A": [3.034, 3.034, 13.973], "face": "(0001)", "cells_in_the_ending": 2, "outer_planes_before_relaxing": "Li, O₂ at 1.2 Å, Rh₂ at 2.3 Å", "on_the_relaxed_bare_face": "each element's outermost atom lies at a depth of 0.0 Å for Li, 0.8 Å for O and 2.0 Å for Rh", "note": "The lattice lengths are the unstrained crystal's, and the bare levels the strained film's.", "hse06_gap_eV": 3.37, "r2scan_rvv10_gap_without_spin_orbit_coupling_eV": 1.85, "spin_orbit_coupling_included": true, "bare_ionisation_energy_eV": 3.43, "bare_electron_affinity_eV": 0.05}, "fit": "6 cells of LiRhO₂(0001) on 8 of C(111), with [10-10] along [10-1], in 43.9 Å² and 216 atoms; the film is strained by −4.2% and −4.2% in the plane and +3.9% along its normal", "values": {"valence_offset_eV": null, "conduction_offset_eV": null, "work_of_separation_J_per_m2": 0.67, "shortest_distance_across_A": 2.31, "interface_dipole_eV": null, "alignment": null}, "standard_errors": {}, "definitions": {"valence_offset_eV": "The film's valence edge less the substrate's.", "conduction_offset_eV": "The film's conduction edge less the substrate's.", "work_of_separation_J_per_m2": "The energy to part the interface into two relaxed slabs, with the film still strained.", "shortest_distance_across_A": "The shortest distance between an atom of the substrate and one of the film.", "interface_dipole_eV": "How far joining raises the film's levels against the substrate's, from where a common vacuum level puts them."}, "search": ["the learned potential PET-MAD, with D3's dispersion, relaxed 32 placings, and has a work of separation of −0.48 J/m² for the first joined cell, against its own bare slabs", "C ends, before relaxing and in one cell of its face, in C, C at 0.5 Å, C at 2.1 Å, C at 2.6 Å", "LiRhO₂(0001) is made neutral by a partly filled outer plane, and ends, before relaxing and in 2 cells of its face, in Li, O₂ at 1.2 Å, Rh₂ at 2.3 Å", "the far face of C, away from the interface, is capped with hydrogen, which the count of atoms includes"], "other_endings": [], "bonding": "shortest distance across 2.31 Å (Li–C, the film's atom first); contacts within 1.17 times their covalent radii and 0.7 Å of both atoms' shortest: Li–C 4.6 per nm² at 2.31–2.32 Å", "structure": {"cell_A": [[5.033, 0.0, 0.0], [0.0, 8.717, 0.0], [0.0, 0.0, 48.0]], "symbols": "C C C C C C C C C C C C C C H C C C C C C C C C C C C C C H C C C C C C C C C C C C C C H C C C C C C C C C C C C C C H C C C C C C C C C C C C C C H C C C C C C C C C C C C C C H C C C C C C C C C C C C C C H C C C C C C C C C C C C C C H Li O O Rh Rh O O Li Li O O Rh Rh O O Li Li O O Rh Rh O O Li Li O O Rh Rh O O Li Li O O Rh Rh O O Li Li O O Rh Rh O O Li Li O O Rh Rh O O Li Li O O Rh Rh O O Li Li O O Rh Rh O O Li Li O O Rh Rh O O Li Li O O Rh Rh O O Li Li O O Rh Rh O O Li", "substrate_atoms": 120, "positions_from_the_learned_potential_A": [[1.26, 0.73, 7.67], [0.0, 1.45, 8.16], [0.0, 1.45, 9.7], [0.0, 8.72, 10.21], [0.0, 0.0, 11.75], [1.26, 0.73, 12.26], [1.26, 0.73, 13.8], [0.0, 1.45, 14.32], [0.0, 1.45, 15.86], [0.0, 0.0, 16.37], [0.0, 8.71, 18.01], [1.32, 0.76, 18.42], [0.63, 0.37, 20.67], [4.44, 1.11, 20.67], [1.26, 0.73, 6.57], [3.78, 0.73, 7.67], [2.52, 1.45, 8.16], [2.52, 1.45, 9.7], [2.52, 8.72, 10.21], [2.52, 0.0, 11.75], [3.77, 0.73, 12.26], [3.77, 0.73, 13.8], [2.52, 1.45, 14.32], [2.52, 1.45, 15.86], [2.52, 0.0, 16.37], [2.52, 8.72, 17.85], [3.73, 0.69, 18.45], [3.25, 0.42, 19.97], [1.83, 1.05, 19.97], [3.78, 0.73, 6.57], [2.52, 2.91, 7.67], [1.26, 3.63, 8.16], [1.26, 3.63, 9.7], [1.26, 2.18, 10.21], [1.26, 2.18, 11.75], [2.52, 2.91, 12.26], [2.52, 2.91, 13.8], [1.26, 3.63, 14.32], [1.26, 3.63, 15.86], [1.26, 2.18, 16.37], [1.26, 2.18, 17.85], [2.47, 2.88, 18.45], [1.99, 2.6, 19.97], [0.57, 3.23, 19.96], [2.52, 2.91, 6.57], [1.26, 5.08, 7.67], [0.0, 5.81, 8.16], [0.0, 5.81, 9.7], [0.0, 4.36, 10.21], [0.0, 4.36, 11.75], [1.26, 5.09, 12.26], [1.26, 5.09, 13.8], [0.0, 5.81, 14.32], [0.0, 5.81, 15.86], [0.0, 4.36, 16.37], [0.0, 4.36, 17.85], [1.21, 5.06, 18.45], [0.73, 4.78, 19.97], [4.34, 5.42, 19.96], [1.26, 5.08, 6.57], [0.0, 2.91, 7.67], [3.78, 3.63, 8.16], [3.77, 3.63, 9.7], [3.78, 2.18, 10.21], [3.77, 2.18, 11.75], [0.0, 2.91, 12.26], [0.0, 2.91, 13.8], [3.77, 3.63, 14.32], [3.77, 3.63, 15.86], [3.77, 2.18, 16.37], [3.77, 2.18, 18.01], [0.06, 2.94, 18.42], [4.41, 2.55, 20.67], [3.18, 3.29, 20.67], [0.0, 2.91, 6.57], [3.78, 5.08, 7.67], [2.52, 5.81, 8.16], [2.52, 5.81, 9.7], [2.52, 4.36, 10.21], [2.52, 4.36, 11.75], [3.77, 5.09, 12.26], [3.77, 5.09, 13.8], [2.52, 5.81, 14.32], [2.52, 5.81, 15.86], [2.52, 4.36, 16.37], [2.51, 4.36, 18.01], [3.84, 5.12, 18.42], [3.15, 4.73, 20.67], [1.92, 5.47, 20.67], [3.78, 5.08, 6.57], [2.52, 7.26, 7.67], [1.26, 7.99, 8.16], [1.26, 7.99, 9.7], [1.26, 6.54, 10.21], [1.26, 6.54, 11.75], [2.52, 7.26, 12.26], [2.52, 7.26, 13.8], [1.26, 7.99, 14.32], [1.26, 7.99, 15.86], [1.26, 6.54, 16.37], [1.26, 6.54, 18.01], [2.58, 7.3, 18.42], [1.89, 6.9, 20.67], [0.66, 7.65, 20.67], [2.52, 7.26, 6.57], [0.0, 7.26, 7.67], [3.78, 7.99, 8.16], [3.77, 7.99, 9.7], [3.78, 6.54, 10.21], [3.77, 6.54, 11.75], [0.0, 7.26, 12.26], [0.0, 7.26, 13.8], [3.77, 7.99, 14.32], [3.77, 7.99, 15.86], [3.77, 6.54, 16.37], [3.78, 6.54, 17.85], [4.98, 7.23, 18.45], [4.5, 6.96, 19.98], [3.08, 7.59, 19.97], [0.0, 7.26, 6.57], [2.16, 2.41, 41.43], [1.29, 3.86, 40.61], [3.77, 2.41, 40.55], [0.42, 2.41, 39.45], [2.95, 3.86, 39.4], [4.65, 3.86, 38.29], [2.08, 2.41, 38.25], [1.28, 3.86, 37.03], [3.78, 2.41, 37.02], [0.43, 2.41, 35.77], [2.94, 3.86, 35.77], [4.62, 3.86, 34.61], [2.11, 2.4, 34.61], [3.78, 2.41, 33.46], [1.27, 3.86, 33.46], [0.43, 2.4, 32.2], [2.94, 3.86, 32.2], [4.62, 3.86, 30.93], [2.1, 2.41, 30.93], [3.78, 2.4, 29.78], [1.27, 3.86, 29.78], [2.94, 3.86, 28.62], [0.43, 2.41, 28.62], [4.63, 3.86, 27.37], [2.09, 2.41, 27.36], [3.76, 2.41, 26.09], [1.28, 3.86, 26.12], [2.95, 3.86, 24.92], [0.42, 2.41, 24.96], [2.07, 2.41, 23.75], [4.64, 3.86, 23.82], [1.24, 3.86, 22.93], [2.16, 5.31, 41.43], [1.29, 6.76, 40.61], [3.77, 5.31, 40.55], [0.42, 5.31, 39.45], [2.95, 6.76, 39.4], [4.65, 6.76, 38.29], [2.08, 5.31, 38.25], [1.28, 6.76, 37.03], [3.78, 5.31, 37.02], [0.43, 5.31, 35.77], [2.94, 6.76, 35.77], [4.62, 6.76, 34.61], [2.11, 5.31, 34.61], [3.78, 5.31, 33.46], [1.27, 6.76, 33.46], [0.43, 5.31, 32.2], [2.94, 6.76, 32.2], [4.62, 6.76, 30.93], [2.1, 5.31, 30.93], [3.78, 5.31, 29.78], [1.27, 6.76, 29.78], [2.94, 6.76, 28.62], [0.43, 5.31, 28.62], [4.63, 6.76, 27.37], [2.09, 5.31, 27.36], [3.76, 5.31, 26.09], [1.28, 6.77, 26.12], [2.95, 6.77, 24.92], [0.42, 5.31, 24.96], [2.07, 5.31, 23.75], [4.64, 6.77, 23.82], [1.24, 6.77, 22.93], [2.16, 8.22, 41.43], [1.29, 0.95, 40.61], [3.77, 8.22, 40.55], [0.42, 8.22, 39.45], [2.95, 0.95, 39.4], [4.65, 0.95, 38.29], [2.08, 8.22, 38.25], [1.28, 0.95, 37.03], [3.78, 8.22, 37.02], [0.43, 8.22, 35.77], [2.94, 0.95, 35.77], [4.62, 0.95, 34.61], [2.11, 8.22, 34.61], [3.78, 8.22, 33.46], [1.27, 0.95, 33.46], [0.43, 8.22, 32.2], [2.94, 0.95, 32.2], [4.62, 0.95, 30.93], [2.1, 8.22, 30.93], [3.78, 8.22, 29.78], [1.27, 0.95, 29.78], [2.94, 0.95, 28.62], [0.43, 8.22, 28.62], [4.63, 0.95, 27.37], [2.09, 8.22, 27.36], [3.76, 8.22, 26.09], [1.28, 0.95, 26.12], [2.95, 0.95, 24.92], [0.42, 8.22, 24.96], [2.07, 8.22, 23.75], [4.64, 0.95, 23.82], [1.24, 0.95, 22.93]], "relaxed_positions_A": [[1.26, 0.73, 7.67], [0.0, 1.45, 8.16], [0.0, 1.45, 9.7], [0.0, 8.72, 10.21], [0.0, 0.0, 11.75], [1.26, 0.73, 12.26], [1.26, 0.73, 13.8], [0.0, 1.45, 14.32], [0.0, 1.45, 15.86], [0.0, 0.0, 16.37], [0.0, 8.71, 18.01], [1.33, 0.76, 18.42], [0.65, 0.36, 20.69], [4.45, 1.1, 20.68], [1.26, 0.73, 6.57], [3.78, 0.73, 7.67], [2.52, 1.45, 8.16], [2.52, 1.45, 9.7], [2.52, 8.72, 10.21], [2.52, 0.0, 11.75], [3.77, 0.73, 12.26], [3.77, 0.73, 13.8], [2.52, 1.45, 14.32], [2.52, 1.45, 15.86], [2.52, 0.0, 16.37], [2.52, 8.71, 17.85], [3.73, 0.7, 18.45], [3.26, 0.42, 19.98], [1.83, 1.05, 19.95], [3.78, 0.73, 6.57], [2.52, 2.91, 7.67], [1.26, 3.63, 8.16], [1.26, 3.63, 9.7], [1.26, 2.18, 10.21], [1.26, 2.18, 11.75], [2.52, 2.91, 12.26], [2.52, 2.91, 13.8], [1.26, 3.63, 14.32], [1.26, 3.63, 15.86], [1.26, 2.18, 16.37], [1.27, 2.18, 17.85], [2.47, 2.88, 18.45], [2.0, 2.6, 19.97], [0.57, 3.22, 19.96], [2.52, 2.91, 6.57], [1.26, 5.08, 7.67], [0.0, 5.81, 8.16], [0.0, 5.81, 9.7], [0.0, 4.36, 10.21], [0.0, 4.36, 11.75], [1.26, 5.09, 12.26], [1.26, 5.09, 13.8], [0.0, 5.81, 14.32], [0.0, 5.81, 15.86], [0.0, 4.36, 16.37], [0.0, 4.36, 17.85], [1.21, 5.05, 18.45], [0.74, 4.77, 19.97], [4.35, 5.41, 19.97], [1.26, 5.08, 6.57], [0.0, 2.91, 7.67], [3.78, 3.63, 8.16], [3.77, 3.63, 9.7], [3.78, 2.18, 10.21], [3.77, 2.18, 11.75], [0.0, 2.91, 12.26], [0.0, 2.91, 13.8], [3.77, 3.63, 14.32], [3.77, 3.63, 15.86], [3.77, 2.18, 16.37], [3.78, 2.18, 18.01], [0.07, 2.94, 18.42], [4.42, 2.54, 20.68], [3.19, 3.28, 20.68], [0.0, 2.91, 6.57], [3.78, 5.08, 7.67], [2.52, 5.81, 8.16], [2.52, 5.81, 9.7], [2.52, 4.36, 10.21], [2.52, 4.36, 11.75], [3.77, 5.09, 12.26], [3.77, 5.09, 13.8], [2.52, 5.81, 14.32], [2.52, 5.81, 15.86], [2.52, 4.36, 16.37], [2.51, 4.36, 18.01], [3.83, 5.12, 18.43], [3.16, 4.71, 20.68], [1.93, 5.46, 20.69], [3.78, 5.08, 6.57], [2.52, 7.26, 7.67], [1.26, 7.99, 8.16], [1.26, 7.99, 9.7], [1.26, 6.54, 10.21], [1.26, 6.54, 11.75], [2.52, 7.26, 12.26], [2.52, 7.26, 13.8], [1.26, 7.99, 14.32], [1.26, 7.99, 15.86], [1.26, 6.54, 16.37], [1.26, 6.53, 18.01], [2.58, 7.29, 18.43], [1.9, 6.9, 20.67], [0.67, 7.64, 20.68], [2.52, 7.26, 6.57], [0.0, 7.26, 7.67], [3.78, 7.99, 8.16], [3.77, 7.99, 9.7], [3.78, 6.54, 10.21], [3.77, 6.54, 11.75], [0.0, 7.26, 12.26], [0.0, 7.26, 13.8], [3.77, 7.99, 14.32], [3.77, 7.99, 15.86], [3.77, 6.54, 16.37], [3.78, 6.54, 17.86], [4.99, 7.23, 18.45], [4.51, 6.96, 19.98], [3.09, 7.59, 19.97], [0.0, 7.26, 6.57], [2.16, 2.41, 41.54], [1.29, 3.86, 40.73], [3.77, 2.41, 40.66], [0.42, 2.41, 39.57], [2.95, 3.86, 39.52], [4.65, 3.86, 38.4], [2.08, 2.41, 38.37], [1.28, 3.86, 37.14], [3.78, 2.41, 37.13], [0.43, 2.41, 35.88], [2.94, 3.86, 35.88], [4.62, 3.86, 34.73], [2.11, 2.41, 34.73], [3.78, 2.41, 33.58], [1.27, 3.86, 33.58], [0.43, 2.41, 32.31], [2.95, 3.86, 32.31], [4.62, 3.86, 31.05], [2.11, 2.41, 31.05], [3.78, 2.41, 29.89], [1.27, 3.86, 29.89], [2.95, 3.86, 28.74], [0.43, 2.41, 28.74], [4.63, 3.86, 27.45], [2.1, 2.41, 27.45], [3.77, 2.41, 26.2], [1.31, 3.86, 26.22], [2.96, 3.86, 25.0], [0.43, 2.41, 25.05], [2.07, 2.4, 23.85], [4.68, 3.87, 23.91], [1.33, 3.89, 22.85], [2.16, 5.32, 41.54], [1.29, 6.77, 40.73], [3.77, 5.32, 40.66], [0.42, 5.32, 39.57], [2.95, 6.77, 39.52], [4.65, 6.77, 38.4], [2.08, 5.32, 38.37], [1.28, 6.77, 37.14], [3.78, 5.32, 37.13], [0.43, 5.32, 35.88], [2.94, 6.77, 35.88], [4.62, 6.77, 34.73], [2.11, 5.32, 34.73], [3.78, 5.32, 33.58], [1.27, 6.77, 33.58], [0.43, 5.32, 32.31], [2.95, 6.77, 32.31], [4.62, 6.77, 31.05], [2.11, 5.32, 31.05], [3.78, 5.32, 29.89], [1.27, 6.77, 29.89], [2.95, 6.77, 28.74], [0.43, 5.32, 28.74], [4.63, 6.77, 27.46], [2.11, 5.31, 27.45], [3.76, 5.31, 26.19], [1.29, 6.77, 26.24], [2.95, 6.77, 25.02], [0.43, 5.31, 25.06], [2.08, 5.32, 23.89], [4.65, 6.76, 23.93], [1.26, 6.78, 22.89], [2.16, 8.22, 41.54], [1.29, 0.96, 40.73], [3.77, 8.22, 40.66], [0.42, 8.22, 39.57], [2.95, 0.96, 39.52], [4.65, 0.96, 38.4], [2.08, 8.22, 38.37], [1.28, 0.96, 37.14], [3.78, 8.22, 37.13], [0.43, 8.22, 35.88], [2.94, 0.96, 35.88], [4.62, 0.96, 34.73], [2.11, 8.22, 34.73], [3.78, 8.22, 33.58], [1.27, 0.96, 33.58], [0.43, 8.22, 32.31], [2.95, 0.96, 32.31], [4.62, 0.96, 31.05], [2.11, 8.22, 31.05], [3.78, 8.22, 29.89], [1.27, 0.96, 29.89], [2.95, 0.96, 28.74], [0.43, 8.22, 28.74], [4.63, 0.96, 27.46], [2.1, 8.22, 27.45], [3.75, 8.23, 26.21], [1.27, 0.96, 26.24], [2.94, 0.96, 25.02], [0.42, 8.22, 25.07], [2.07, 8.23, 23.89], [4.63, 0.96, 23.96], [1.17, 0.92, 22.88]], "largest_force_eV_per_A": 0.217}, "notes_on_the_results": {"warnings": ["Alone, the slab of C has states deep in its gap, as a face that isn't fully reconstructed does. Its bare levels, the dipole and the work may therefore be far from a real surface's, and so may the line-up where the crystals hardly bond.", "LiRhO₂'s bare levels, and so the dipole, are those of its partly filled plane, and may be far from a real surface's. So may the line-up, where the crystals hardly bond.", "The joined cell has next to no gap in r²SCAN, so the offsets depend on how the states there are filled.", "The comparison with measurements had each search's own bare slabs and joined cell, so it doesn't test a work that is found this way."], "why_null": "Values of valence_offset_eV, conduction_offset_eV, interface_dipole_eV and alignment that aren't known to be sound are left out."}, "run_times": ["structure search with the learned potential PET-MAD and D3 (216 atoms): 712 s on 16 vCPUs (AMD EPYC).", "r²SCAN+rVV10 potentials and edges of a bulk crystal in our DFT code, 2 runs (2 to 4 atoms): 7 s each on 16 vCPUs (AMD EPYC).", "HSE06 band edges of a bulk crystal in our DFT code, 2 runs (2 to 4 atoms): 4 to 5 s each on 16 vCPUs (AMD EPYC).", "r²SCAN+rVV10 relaxation of a slab in our DFT code, 4 runs (96 to 216 atoms): 56 to 1,921 s each on 16 vCPUs (AMD EPYC, Intel Xeon).", "r²SCAN+rVV10 single point of a slab in our DFT code, 3 runs (96 to 216 atoms): 35 to 193 s each on 16 vCPUs (AMD EPYC, Intel Xeon).", "r²SCAN+rVV10 single point of a slab in our DFT code, 2 runs (216 atoms): 176 to 183 s each on 16 vCPUs (Intel Xeon).", "r²SCAN+rVV10 single point of a slab in our DFT code, 2 runs (96 to 120 atoms): 125 to 149 s each on 8 vCPUs (Intel Xeon).", "potentials and band edges of a bulk crystal in our DFT code, in r²SCAN+rVV10, 2 runs (2 to 4 atoms): 4 to 8 s each on 16 vCPUs (Intel Xeon).", "search of a film's placings with the learned potential PET-MAD and D3 (216 atoms): 65 s on 16 vCPUs (Intel Xeon).", "r²SCAN+rVV10 relaxation of a slab in our DFT code (216 atoms): 942 s on 16 vCPUs (Intel Xeon).", "HSE06 band edges of C, at listed points and over the zone, in our DFT code (2 atoms): 6 s on 16 vCPUs (AMD EPYC).", "HSE06 band edges of LiRhO₂, at listed points and over the zone, in our DFT code (4 atoms): 13 s on 16 vCPUs (AMD EPYC)."]}